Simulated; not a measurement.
{"material": "R-3 ZnPtF₆(01-12) on P-1 CaGe₂O₅(10-1)", "family": "junctions of semiconductors and insulators", "design": {"substrate": "CaGe2O5", "film": "ZnPtF6", "fit": 1}, "method": "One abrupt interface between two stoichiometric slabs in vacuum, at 0 K, with the film strained to the substrate. Indices are on the axes of each space group's standard setting. Each crystal was relaxed beforehand in r²SCAN+rVV10 in VASP. The learned potential PET-MAD ranked its faces and endings, and with D3 chose the arrangement, and but for magnetic metals and some other magnets set the film's thinning and inner displacements and each slab's far face, which DFT holds as they are. r²SCAN+rVV10 in our DFT code (PAW, 480 eV, dipole correction) relaxed up to 6 Å on each side of the interface, and the same atoms of each slab alone, for up to three pairs of endings. The values are those of the pair with the highest work of separation less the cost of its two cuts, which is the potential's less what the bare slabs gain in DFT. Band edges are those of the unstrained bulk crystals in HSE06, plus any spin–orbit shift from r²SCAN in VASP, lined up by the atoms' potentials in each slab's middle, and followed to the interface along any field there.", "check_against_measurements": {"summary": "The valence offsets were compared with published measurements on 103 pairs, whatever face was measured, and the conduction offsets on 40, many of them derived from measured gaps. They were 0.91 and 0.93 eV off (root mean square). Half of the valence offsets were within 0.38 eV, but 19 missed by over 1 eV, and the worst by 3.9 eV. Sorted afterwards, those with a face that is said to be made neutral by a partly filled plane, or with a warning of a field, did no better than predicting no change, and those with a gap of over 6 eV were about 1.2 eV off. The work and the dipole are unchecked. About a fifth of the library was added after this comparison: most of its magnets, ordered alloys and semimetals, every crystal of over 24 atoms, and those with Pr, Nd or a noble gas.", "properties": {"valence offset": {"bar": "missed, with a mean error in a change of 0.92 eV, against a bar of 0.35 and 1.76 for predicting no change", "least_change_taken_as_resolved": "0.95 eV"}, "conduction offset": {"bar": "missed, with a mean error in a change of 0.70 eV, against a bar of 0.35 and 1.42 for predicting no change", "least_change_taken_as_resolved": "0.95 eV"}}}, "known_limit": "Our DFT code often warns that a k-mesh, which is shifted off Γ, lacks the crystal's symmetry. For 107 bulk crystals with that warning, the HSE06 gaps were within 0.1 eV of VASP's. Its effect on the slabs is untested.", "warnings": ["Nothing tests how far the two crystals would react in time, or whether this interface could be grown. Other faces, endings or oxygen contents can give very different values."], "caution": "Some of these results are doubtful; see the notes after them.", "substrate": {"formula": "CaGe2O5", "space_group": "P-1", "lattice_lengths_A": [5.413, 5.526, 6.858], "face": "(10-1)", "cells_in_the_ending": 1, "outer_planes_before_relaxing": "O₂, Ca at 0.4 Å, Ge at 0.9 Å, Ca at 1.4 Å", "on_the_relaxed_bare_face": "each element's outermost atom lies at a depth of 0.0 Å for O, 0.5 Å for Ca and 0.9 Å for Ge", "hse06_gap_eV": 4.67, "r2scan_rvv10_gap_without_spin_orbit_coupling_eV": 3.48, "spin_orbit_coupling_included": true, "bare_ionisation_energy_eV": 6.64, "bare_electron_affinity_eV": 1.97}, "film": {"formula": "ZnPtF6", "space_group": "R-3", "lattice_lengths_A": [4.885, 4.885, 13.763], "face": "(01-12)", "cells_in_the_ending": 1, "outer_planes_before_relaxing": "F, F₂ at 1.2 Å, ZnPt at 1.8 Å, F₂ at 2.4 Å (the cut goes through a plane of F₂, and leaves it partly filled, with F)", "on_the_relaxed_bare_face": "each element's outermost atom lies at a depth of 0.0 Å for F, 1.7 Å for Pt and 1.9 Å for Zn", "note": "The lattice lengths are the unstrained crystal's, and the bare levels the strained film's.", "hse06_gap_eV": 4.27, "r2scan_rvv10_gap_without_spin_orbit_coupling_eV": 2.73, "spin_orbit_coupling_included": true, "bare_ionisation_energy_eV": 10.17, "bare_electron_affinity_eV": 5.9}, "fit": "3 cells of ZnPtF₆(01-12) on 2 of CaGe₂O₅(10-1), with [2-201] along [111], in 78.1 Å² and 248 atoms; the film is strained by +3.2% and −4.1% in the plane and +0.9% along its normal", "values": {"valence_offset_eV": -1.27, "conduction_offset_eV": -1.67, "work_of_separation_J_per_m2": 1.17, "shortest_distance_across_A": 1.89, "interface_dipole_eV": 2.26, "alignment": "staggered (type II), with the lower conduction edge in ZnPtF₆ and the higher valence edge in CaGe₂O₅"}, "standard_errors": {}, "definitions": {"valence_offset_eV": "The film's valence edge less the substrate's.", "conduction_offset_eV": "The film's conduction edge less the substrate's.", "work_of_separation_J_per_m2": "The energy to part the interface into two relaxed slabs, with the film still strained.", "shortest_distance_across_A": "The shortest distance between an atom of the substrate and one of the film.", "interface_dipole_eV": "How far joining raises the film's levels against the substrate's, from where a common vacuum level puts them."}, "search": ["the learned potential PET-MAD, with D3's dispersion, relaxed 32 placings of 2 pairs of endings, and has a work of separation of 1.35 J/m² for this one", "CaGe₂O₅ ends, before relaxing and in one cell of its face, in O₂, Ca at 0.4 Å, Ge at 0.9 Å, Ca at 1.4 Å", "ZnPtF₆ ends, before relaxing and in one cell of its face, in F, F₂ at 1.2 Å, ZnPt at 1.8 Å, F₂ at 2.4 Å (the cut goes through a plane of F₂, and leaves it partly filled, with F)"], "other_endings": ["in the same DFT with CaGe₂O₅ ending in O₃, Ge at 0.7 Å, Ge at 1.0 Å, Ge at 1.3 Å, which ranks 0.80 J/m² behind: valence offset −1.00 eV, conduction offset −1.40 eV, dipole +0.09 eV and work of separation 0.37 J/m², with a bare ionisation energy of 9.07 eV for CaGe₂O₅ and F–Ge nearest across (its joined cell's furthest atom, of O, moved 1.23 Å; less sure, for a rearranged joined cell)"], "bonding": "shortest distance across 1.89 Å (Zn–O, the film's atom first); contacts within 1.17 times their covalent radii and 0.7 Å of both atoms' shortest: Zn–O 3.8 per nm² at 1.89–2.14 Å, F–Ca 9.0 per nm² at 2.39–2.66 Å", "structure": {"cell_A": [[2.176, 7.068, 0.0], [-11.051, 0.0, 0.0], [0.0, 0.0, 50.4]], "symbols": "O O O Ge Ge Ge O O O O O Ca Ge Ca O O O O O Ge Ge Ge O O O O O Ca Ge Ca O O O O O Ge Ge Ge O O O O O Ca Ge Ca O O O O O Ge Ge Ge O O O O O Ca Ge Ca O O O O O Ge Ge Ge O O O O O Ca Ge Ca O O O O O Ge Ge Ge O O O O O Ca Ge Ca O O O O O Ge Ge Ge O O O O O Ca Ge Ca O O O O O Ge Ge Ge O O O O O Ca Ge Ca O O F F F Zn Pt F F F F F F Zn Pt F F F F F F Zn Pt F F F F F F Zn Pt F F F F F F Zn Pt F F F F F F Zn Pt F F F F F F Zn Pt F F F F F F Zn Pt F F F F F F Zn Pt F F F F F F Zn Pt F F F F F F Zn Pt F F F F F F Zn Pt F F F F F F Zn Pt F F F F F F Zn Pt F F F F F F Zn Pt F F F", "substrate_atoms": 128, "positions_from_the_learned_potential_A": [[0.77, 5.58, 6.82], [-2.62, 1.13, 6.98], [-2.12, 5.85, 6.94], [-0.58, 6.49, 7.46], [-3.42, 5.04, 7.81], [-1.44, 2.23, 7.79], [0.04, 3.05, 7.67], [-0.8, 1.01, 8.94], [-2.72, 3.45, 8.35], [-0.8, 6.5, 9.23], [1.68, 5.49, 9.46], [-4.27, 1.93, 9.48], [0.74, 6.97, 10.24], [-2.01, 5.14, 10.76], [-2.43, 1.23, 11.01], [-5.27, 0.24, 11.08], [-3.53, 3.44, 11.48], [0.16, 5.8, 11.68], [-0.84, 3.25, 11.61], [0.55, 4.15, 12.16], [-2.29, 2.27, 12.48], [-5.13, 0.4, 12.8], [-3.73, 1.3, 13.32], [-2.58, 5.82, 13.33], [-1.04, 1.14, 13.46], [0.69, 4.28, 13.91], [-2.24, 3.32, 13.98], [-0.37, 6.53, 14.29], [-3.17, 4.64, 14.79], [-0.45, 2.76, 15.3], [1.42, 5.97, 15.61], [-1.51, 5.01, 15.68], [-1.95, 1.08, 16.13], [-3.76, 3.47, 16.25], [-4.79, 0.92, 16.27], [-3.39, 1.82, 16.79], [1.47, 7.02, 17.11], [-1.37, 5.14, 17.43], [0.04, 6.05, 17.95], [-1.0, 3.5, 17.96], [-2.81, 5.89, 18.09], [-3.25, 1.96, 18.53], [-0.65, 0.99, 18.6], [1.22, 4.21, 18.92], [-1.6, 2.3, 19.42], [-4.38, 0.42, 19.94], [-2.55, 3.61, 20.23], [0.05, 2.78, 20.26], [-3.76, 5.74, 20.75], [-2.13, 1.09, 20.77], [-1.04, 5.59, 20.91], [0.32, 6.56, 21.42], [-2.53, 4.57, 21.75], [0.2, 2.92, 21.98], [-3.9, 3.6, 22.64], [-4.54, 0.96, 22.18], [-1.26, 3.48, 22.76], [0.5, 6.77, 23.17], [-2.45, 5.61, 23.2], [-2.84, 1.9, 23.99], [-5.3, 0.15, 23.65], [-0.66, 5.2, 24.54], [-0.87, 1.36, 24.87], [-4.21, 0.01, 25.08], [-4.76, 5.58, 6.82], [-8.14, 1.13, 6.98], [-7.64, 5.85, 6.94], [-6.11, 6.49, 7.46], [-8.94, 5.04, 7.81], [-6.96, 2.23, 7.79], [-5.49, 3.05, 7.67], [-6.33, 1.01, 8.94], [-8.25, 3.45, 8.35], [-6.33, 6.5, 9.23], [-3.84, 5.49, 9.46], [-9.8, 1.93, 9.48], [-4.79, 6.97, 10.24], [-7.54, 5.14, 10.76], [-7.96, 1.23, 11.01], [-10.79, 0.24, 11.08], [-9.05, 3.44, 11.48], [-5.36, 5.8, 11.68], [-6.37, 3.25, 11.61], [-4.97, 4.15, 12.16], [-7.81, 2.27, 12.48], [-10.66, 0.4, 12.8], [-9.25, 1.3, 13.32], [-8.11, 5.82, 13.33], [-6.57, 1.14, 13.46], [-4.83, 4.28, 13.91], [-7.76, 3.32, 13.98], [-5.89, 6.53, 14.29], [-8.7, 4.64, 14.79], [-5.98, 2.76, 15.3], [-4.1, 5.97, 15.61], [-7.03, 5.01, 15.68], [-7.47, 1.08, 16.13], [-9.29, 3.47, 16.25], [-10.32, 0.92, 16.27], [-8.91, 1.82, 16.79], [-4.05, 7.02, 17.11], [-6.9, 5.14, 17.43], [-5.49, 6.05, 17.95], [-6.52, 3.5, 17.96], [-8.33, 5.89, 18.09], [-8.77, 1.96, 18.53], [-6.18, 0.99, 18.6], [-4.31, 4.21, 18.92], [-7.09, 2.32, 19.48], [-9.96, 0.48, 19.96], [-8.1, 3.63, 20.25], [-5.51, 2.7, 20.42], [1.77, 5.8, 20.75], [-7.68, 1.13, 20.91], [-6.61, 5.73, 20.83], [-5.17, 6.53, 21.39], [-8.0, 4.73, 21.71], [-5.35, 2.68, 22.25], [-9.46, 3.76, 22.63], [-10.46, 1.24, 22.31], [-6.78, 3.74, 22.69], [-4.91, 6.73, 23.15], [-7.98, 5.87, 23.14], [-8.13, 1.94, 23.58], [0.08, 0.29, 23.77], [-6.35, 5.63, 24.66], [-5.83, 1.91, 23.92], [-9.52, 0.61, 24.8], [-2.3, 0.54, 43.58], [-7.13, 4.51, 42.37], [-8.85, 6.55, 42.53], [-7.1, 6.38, 41.69], [-1.48, 0.55, 41.88], [-9.59, 4.0, 41.24], [-0.29, 5.99, 41.4], [-0.63, 0.55, 40.07], [-7.63, 5.74, 39.91], [0.85, 5.11, 38.73], [-3.1, 0.05, 38.79], [-1.22, 0.01, 38.21], [-6.79, 5.89, 38.16], [-8.22, 7.04, 37.56], [-7.78, 4.31, 37.6], [0.63, 3.67, 36.39], [0.37, 6.52, 36.32], [-0.04, 1.16, 35.11], [-8.48, 5.5, 35.14], [-6.59, 5.47, 34.54], [1.14, 6.65, 34.54], [-2.47, 0.74, 33.92], [0.15, 5.07, 33.96], [1.91, 6.78, 32.75], [-7.16, 4.92, 32.69], [1.24, 4.28, 31.47], [-0.55, 6.26, 31.51], [1.32, 6.22, 30.88], [-6.38, 5.07, 30.94], [-7.84, 6.16, 30.28], [-0.77, 1.11, 30.32], [-10.05, 2.77, 29.13], [0.67, 5.54, 29.0], [-10.9, 0.05, 27.73], [-8.13, 4.32, 27.87], [-6.21, 4.05, 27.95], [1.46, 5.44, 27.22], [0.01, 6.5, 26.49], [0.47, 3.9, 26.43], [-8.79, 5.36, 25.44], [-4.53, 5.25, 43.58], [-0.49, 2.16, 42.37], [-2.21, 4.19, 42.53], [-0.45, 4.03, 41.69], [-3.71, 5.26, 41.88], [-2.95, 1.64, 41.24], [-4.69, 3.64, 41.4], [-2.87, 5.26, 40.07], [-0.99, 3.38, 39.91], [-3.55, 2.75, 38.73], [-5.34, 4.76, 38.79], [-3.45, 4.72, 38.21], [-0.15, 3.53, 38.16], [-1.58, 4.69, 37.56], [-1.13, 1.95, 37.6], [-3.78, 1.31, 36.39], [-4.04, 4.16, 36.32], [-2.28, 5.88, 35.11], [-1.83, 3.14, 35.14], [0.05, 3.12, 34.54], [-3.27, 4.29, 34.54], [-4.7, 5.45, 33.92], [-4.26, 2.71, 33.96], [-2.5, 4.43, 32.75], [-0.52, 2.57, 32.69], [-3.17, 1.92, 31.47], [-4.96, 3.9, 31.51], [-3.05, 3.85, 30.93], [0.25, 2.69, 30.88], [-1.21, 3.81, 30.25], [-3.01, 5.81, 30.35], [-3.51, 0.43, 29.01], [-3.66, 3.27, 28.98], [-1.87, 5.09, 27.69], [-1.32, 2.45, 27.64], [0.27, 1.6, 26.36], [-2.88, 3.5, 27.21], [-4.65, 4.34, 26.67], [-3.75, 1.9, 26.56], [-2.26, 3.74, 25.38], [-8.94, 2.9, 43.58], [-2.72, 6.87, 42.37], [-6.62, 1.84, 42.53], [-4.86, 1.67, 41.69], [-8.12, 2.9, 41.88], [-5.19, 6.35, 41.24], [-9.1, 1.28, 41.4], [-7.27, 2.91, 40.07], [-5.4, 1.03, 39.91], [-7.96, 0.4, 38.73], [-9.75, 2.41, 38.79], [-7.86, 2.37, 38.21], [-4.55, 1.18, 38.16], [-5.99, 2.33, 37.56], [-3.37, 6.66, 37.6], [-6.02, 6.02, 36.39], [-8.45, 1.81, 36.32], [-6.69, 3.52, 35.11], [-6.24, 0.78, 35.14], [-4.36, 0.76, 34.54], [-7.68, 1.94, 34.54], [-9.11, 3.09, 33.92], [-8.67, 0.36, 33.96], [-6.9, 2.07, 32.75], [-4.93, 0.21, 32.69], [-5.4, 6.64, 31.47], [-9.37, 1.54, 31.51], [-7.5, 1.54, 30.96], [-4.17, 0.33, 30.88], [-5.64, 1.44, 30.25], [-7.27, 3.47, 30.22], [-5.47, 5.21, 29.23], [-8.12, 0.89, 29.17], [-6.29, 2.17, 27.53], [-3.82, 6.62, 27.83], [-2.0, 7.04, 27.07], [-7.52, 0.65, 27.36], [-8.9, 1.96, 26.9], [-6.44, 6.11, 27.03], [-6.98, 0.26, 25.53]], "relaxed_positions_A": [[0.77, 5.58, 6.82], [-2.62, 1.13, 6.98], [-2.12, 5.85, 6.94], [-0.58, 6.49, 7.46], [-3.42, 5.04, 7.81], [-1.44, 2.23, 7.79], [0.04, 3.05, 7.67], [-0.8, 1.01, 8.94], [-2.72, 3.45, 8.35], [-0.8, 6.5, 9.23], [1.68, 5.49, 9.46], [-4.27, 1.93, 9.48], [0.74, 6.97, 10.24], [-2.01, 5.14, 10.76], [-2.43, 1.23, 11.01], [-5.27, 0.24, 11.08], [-3.53, 3.44, 11.48], [0.16, 5.8, 11.68], [-0.84, 3.25, 11.61], [0.55, 4.15, 12.16], [-2.29, 2.27, 12.48], [-5.13, 0.4, 12.8], [-3.73, 1.3, 13.32], [-2.58, 5.82, 13.33], [-1.04, 1.14, 13.46], [0.69, 4.28, 13.91], [-2.24, 3.32, 13.98], [-0.37, 6.53, 14.29], [-3.17, 4.64, 14.79], [-0.45, 2.76, 15.3], [1.42, 5.97, 15.61], [-1.51, 5.01, 15.68], [-1.95, 1.08, 16.13], [-3.76, 3.47, 16.25], [-4.79, 0.92, 16.27], [-3.39, 1.82, 16.79], [1.47, 7.02, 17.11], [-1.37, 5.14, 17.43], [0.04, 6.05, 17.95], [-1.0, 3.5, 17.96], [-2.81, 5.89, 18.09], [-3.25, 1.96, 18.53], [-0.65, 0.99, 18.6], [1.22, 4.21, 18.92], [-1.6, 2.31, 19.39], [-4.38, 0.42, 19.91], [-2.54, 3.61, 20.24], [0.05, 2.78, 20.25], [-3.75, 5.75, 20.75], [-2.11, 1.11, 20.8], [-1.04, 5.59, 20.94], [0.33, 6.57, 21.4], [-2.54, 4.58, 21.74], [0.2, 2.94, 21.97], [-3.91, 3.61, 22.64], [-4.52, 0.97, 22.18], [-1.26, 3.48, 22.77], [0.5, 6.77, 23.16], [-2.47, 5.6, 23.22], [-2.78, 1.88, 23.83], [-5.29, 0.16, 23.63], [-0.66, 5.18, 24.48], [-0.87, 1.33, 24.89], [-4.18, 0.02, 25.05], [-4.76, 5.58, 6.82], [-8.14, 1.13, 6.98], [-7.64, 5.85, 6.94], [-6.11, 6.49, 7.46], [-8.94, 5.04, 7.81], [-6.96, 2.23, 7.79], [-5.49, 3.05, 7.67], [-6.33, 1.01, 8.94], [-8.25, 3.45, 8.35], [-6.33, 6.5, 9.23], [-3.84, 5.49, 9.46], [-9.8, 1.93, 9.48], [-4.79, 6.97, 10.24], [-7.54, 5.14, 10.76], [-7.96, 1.23, 11.01], [-10.79, 0.24, 11.08], [-9.05, 3.44, 11.48], [-5.36, 5.8, 11.68], [-6.37, 3.25, 11.61], [-4.97, 4.15, 12.16], [-7.81, 2.27, 12.48], [-10.66, 0.4, 12.8], [-9.25, 1.3, 13.32], [-8.11, 5.82, 13.33], [-6.57, 1.14, 13.46], [-4.83, 4.28, 13.91], [-7.76, 3.32, 13.98], [-5.89, 6.53, 14.29], [-8.7, 4.64, 14.79], [-5.98, 2.76, 15.3], [-4.1, 5.97, 15.61], [-7.03, 5.01, 15.68], [-7.47, 1.08, 16.13], [-9.29, 3.47, 16.25], [-10.32, 0.92, 16.27], [-8.91, 1.82, 16.79], [-4.05, 7.02, 17.11], [-6.9, 5.14, 17.43], [-5.49, 6.05, 17.95], [-6.52, 3.5, 17.96], [-8.33, 5.89, 18.09], [-8.77, 1.96, 18.53], [-6.18, 0.99, 18.6], [-4.31, 4.21, 18.92], [-7.09, 2.34, 19.45], [-9.95, 0.48, 19.92], [-8.1, 3.62, 20.26], [-5.52, 2.71, 20.42], [1.78, 5.81, 20.76], [-7.67, 1.15, 20.94], [-6.61, 5.74, 20.84], [-5.17, 6.54, 21.38], [-8.0, 4.74, 21.7], [-5.36, 2.69, 22.24], [-9.48, 3.77, 22.64], [-10.45, 1.25, 22.32], [-6.78, 3.77, 22.71], [-4.91, 6.72, 23.14], [-7.99, 5.87, 23.16], [-8.15, 1.91, 23.42], [0.09, 0.29, 23.77], [-6.32, 5.6, 24.57], [-5.87, 1.89, 23.91], [-9.5, 0.61, 24.81], [-2.31, 0.45, 43.6], [-7.15, 4.42, 42.39], [-8.87, 6.46, 42.55], [-7.11, 6.29, 41.71], [-1.49, 0.46, 41.9], [-9.61, 3.9, 41.26], [-0.3, 5.9, 41.42], [-0.65, 0.46, 40.09], [-7.65, 5.65, 39.93], [0.84, 5.02, 38.75], [-3.12, -0.04, 38.81], [-1.23, -0.08, 38.23], [-6.81, 5.8, 38.18], [-8.24, 6.95, 37.58], [-7.79, 4.22, 37.62], [0.61, 3.58, 36.41], [0.35, 6.43, 36.34], [-0.06, 1.07, 35.13], [-8.49, 5.4, 35.16], [-6.61, 5.38, 34.56], [1.12, 6.56, 34.56], [-2.49, 0.64, 33.94], [0.13, 4.98, 33.98], [1.9, 6.69, 32.77], [-7.18, 4.83, 32.71], [1.22, 4.19, 31.49], [-0.57, 6.16, 31.53], [1.3, 6.14, 30.87], [-6.4, 4.97, 30.96], [-7.85, 6.08, 30.32], [-0.78, 1.02, 30.35], [-10.05, 2.7, 29.17], [0.67, 5.51, 29.03], [-10.88, 0.01, 27.74], [-8.12, 4.3, 27.95], [-6.21, 4.1, 27.8], [1.48, 5.4, 27.25], [0.03, 6.44, 26.49], [0.5, 3.86, 26.48], [-8.74, 5.3, 25.51], [-4.55, 5.16, 43.6], [-0.51, 2.06, 42.39], [-2.23, 4.1, 42.55], [-0.47, 3.94, 41.71], [-3.73, 5.17, 41.9], [-2.97, 1.55, 41.26], [-4.71, 3.54, 41.42], [-2.88, 5.17, 40.09], [-1.0, 3.29, 39.93], [-3.57, 2.66, 38.75], [-5.36, 4.67, 38.81], [-3.47, 4.63, 38.23], [-0.16, 3.44, 38.18], [-1.6, 4.6, 37.58], [-1.15, 1.86, 37.62], [-3.8, 1.22, 36.41], [-4.06, 4.07, 36.34], [-2.3, 5.79, 35.13], [-1.85, 3.05, 35.16], [0.03, 3.03, 34.56], [-3.29, 4.2, 34.56], [-4.72, 5.36, 33.94], [-4.28, 2.62, 33.98], [-2.51, 4.34, 32.77], [-0.54, 2.48, 32.71], [-3.18, 1.83, 31.49], [-4.98, 3.81, 31.53], [-3.06, 3.76, 30.93], [0.23, 2.6, 30.9], [-1.21, 3.73, 30.28], [-3.02, 5.73, 30.38], [-3.52, 0.35, 29.06], [-3.63, 3.24, 29.02], [-1.86, 5.06, 27.67], [-1.33, 2.42, 27.67], [0.35, 1.55, 26.31], [-2.87, 3.45, 27.23], [-4.61, 4.32, 26.66], [-3.8, 1.86, 26.68], [-2.27, 3.67, 25.4], [-8.96, 2.81, 43.6], [-2.74, 6.78, 42.39], [-6.64, 1.75, 42.55], [-4.88, 1.58, 41.71], [-8.14, 2.81, 41.9], [-5.2, 6.26, 41.26], [-9.12, 1.19, 41.42], [-7.29, 2.82, 40.09], [-5.41, 0.94, 39.93], [-7.98, 0.31, 38.75], [-9.76, 2.32, 38.81], [-7.88, 2.28, 38.23], [-4.57, 1.09, 38.18], [-6.01, 2.24, 37.58], [-3.39, 6.57, 37.62], [-6.03, 5.93, 36.41], [-8.47, 1.71, 36.34], [-6.7, 3.43, 35.13], [-6.26, 0.69, 35.16], [-4.37, 0.67, 34.56], [-7.7, 1.85, 34.56], [-9.13, 3.0, 33.94], [-8.68, 0.26, 33.98], [-6.92, 1.98, 32.77], [-4.95, 0.12, 32.71], [-5.42, 6.55, 31.49], [-9.38, 1.45, 31.53], [-7.51, 1.45, 30.97], [-4.18, 0.24, 30.9], [-5.64, 1.37, 30.3], [-7.33, 3.39, 30.31], [-5.5, 5.11, 29.25], [-8.12, 0.82, 29.21], [-6.31, 2.17, 27.62], [-3.79, 6.61, 27.86], [-1.99, 6.98, 26.99], [-7.49, 0.63, 27.39], [-8.87, 1.93, 26.98], [-6.4, 6.1, 27.03], [-6.95, 0.27, 25.58]], "largest_force_eV_per_A": 0.06}, "notes_on_the_results": {"warnings": ["ZnPtF₆'s bare levels, and so the dipole, are those of its partly filled plane, and may be far from a real surface's. So may the line-up, where the crystals hardly bond.", "The joined cell has rearranged, moving an atom of O in CaGe₂O₅ by 1.3 Å, and another search could end elsewhere.", "Alone, the slab of CaGe₂O₅ has rearranged, moving an atom of O by 1.3 Å, much as in the joined cell. Its bare levels are that slab's, and the work is measured against it."]}, "run_times": ["structure search with the learned potential PET-MAD and D3 (248 atoms): 824 s on 16 vCPUs (AMD EPYC).", "r²SCAN+rVV10 potentials and edges of a bulk crystal in our DFT code, 2 runs (8 to 16 atoms): 7 s each on 16 vCPUs (AMD EPYC).", "HSE06 band edges of a bulk crystal in our DFT code, 2 runs (8 to 16 atoms): 16 s each on 16 vCPUs (AMD EPYC, Intel Xeon).", "r²SCAN+rVV10 relaxation of a slab in our DFT code, 5 runs (120 to 248 atoms): 95 to 2,015 s each on 16 vCPUs (Intel Xeon).", "r²SCAN+rVV10 single point of a slab in our DFT code, 5 runs (120 to 248 atoms): 80 to 536 s each on 16 vCPUs (Intel Xeon)."]}